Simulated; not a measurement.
{"formula": "Gd2TiMoO8", "space_group": "I-4", "property": "refractive index and optical absorption", "method": {"name": "r²SCAN by independent particles, moved to HSE06's gap, without excitons, local fields, phonons or spin–orbit coupling", "program": "dft", "known_error": "We have no test on magnets, and in our tests on 54 other crystals with direct gaps over 1.2 eV, it missed the refractive index measured below the gap by 3% on average."}, "notes": ["In a magnet one shift for all transitions is crude, and those within an ion's own shell, which colour many such crystals, are missing. r²SCAN misplaces the f levels of Gd, so the transitions from or to them are unreliable.", "The onsets share the error of HSE06's gap. In our tests on 25 oxides of early transition metals to which it gave 2 to 4 eV, HSE06 missed the measured gap, mostly an edge of absorption, by 0.4 eV on average, and was usually too wide.", "Coordinates of k are in the reciprocal axes of the conventional cell.", "The remaining notes are on the crystal's structure and ground state.", "The gap in r²SCAN is typically 20 to 30% too narrow, by our tests.", "r²SCAN can choose the wrong magnetic order, or give one to a crystal that really has none."], "values": {"refractive_index_at_long_wavelengths": 2.17, "electronic_permittivity": 4.73, "refractive_index_at_589_nm": 2.24, "refractive_index_at_589_nm_by_polarisation": {"across c": 2.27, "along c": 2.17}, "birefringence_at_long_wavelengths": 0.091, "birefringence_at_589_nm": 0.103, "abbe_number": 25, "onset_of_direct_absorption_at_1_per_μm_eV": 3.96, "onset_above_band_gap_eV": 0.1, "onset_of_direct_absorption_at_10_per_μm_eV": 4.15, "direct_absorption_at_589_nm_per_μm": 0, "efficiency_of_an_ideal_solar_cell_0.5_μm_thick_by_direct_absorption_percent": 0.0}, "structure": {"cell": {"a": 5.187, "c": 11.177}, "sites": [["Gd", "2a", 0, 0, 0], ["Gd", "2c", 0, 0.5, 0.25], ["Ti", "2b", 0, 0, 0.5], ["Mo", "2d", 0, 0.5, 0.75], ["O", "8g", 0.1574, 0.2537, 0.8333], ["O", "8g", 0.1659, 0.7488, 0.4121]], "relaxed_in": "r²SCAN", "starting_structure": "a guess, made by putting other elements into another crystal's structure, and relaxing or resizing it with learned potentials"}, "ground_state": {"method": "r²SCAN", "program": "dft", "energy_above_hull_meV_per_atom": 0, "magnetic_order": "ferrimagnetic"}, "notes_on_the_results": {"notes": ["Every transition is moved up by 1.06 eV, which makes the least direct gap 3.91 eV, as in HSE06. The band gap in HSE06 is 3.86 eV, and without a phonon or the flip of a spin nothing is absorbed between the two.", "The transition across r²SCAN's least direct gap, at the zone-boundary point k = (0, 0, 1), is weak: its Kane energy 2|p|²/m is 0.25 eV, as a mean over polarisations (0.37 across c and 0.00 along c). That is summed over the 2 transitions within about 0.03 eV of the lowest. The first transition at that point whose mean Kane energy is 1 eV or more lies 0.83 eV higher.", "Some polarisation reaches 1 per μm at 3.94 eV, and at 4.11 eV all of them do, a spread of 0.17 eV. By axis, it is first reached at 3.94 eV across c and 4.11 eV along c.", "Up to 11 eV, the mean ε₂, smoothed by 0.1 eV, has peaks of 2.3 at 5.1 eV, 5.8 at 6.6 eV and 6.3 at 9.2 eV.", "The remaining notes are on the crystal's structure and ground state.", "Its opposed Gd moments are equal, as in an antiferromagnet, and it counts as ferrimagnetic only because no symmetry relates their sites."]}, "run_times": {"this_property": ["HSE06 single point with band energies (12 atoms, 4×4×4 k-mesh, bands at 1 k-point, spin-polarised): 19 s on 16 vCPUs (AMD EPYC).", "r²SCAN single point with independent-particle optics (12 atoms, 256 k-points, 123 bands, k·p interpolation between the k-points, spin-polarised): 2.7 min on 4 vCPUs (Intel Xeon).", "r²SCAN single point with independent-particle optics (12 atoms, 256 k-points, 1 k-point for the optics, 53 empty bands, spin-polarised): 2.7 min on 4 vCPUs (Intel Xeon).", "Together these used 27 vCPU-minutes."]}}